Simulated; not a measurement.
{"formula": "ZrNbIr6", "space_group": "P4/mmm", "property": "plasma frequency and Fermi velocity", "method": {"name": "r²SCAN", "program": "The DFT code and BoltzTraP2 26.3.1", "known_error": "In our tests on 28 metals, its plasma frequencies missed the measured ones by 13% in the median and were mostly too high, most of all in the magnets Fe and FeSn, at 1.7 and 2.6 times the measured."}, "notes": ["BoltzTraP2 interpolated the bands from 1080 irreducible k-points. The sums over the Fermi surface are at 300 K, without spin–orbit coupling. The plasma frequency is Drude's, unscreened. All electrons are taken to have one mean free path λ, which isn't calculated. Correlations that make electrons heavier are left out."], "values": {"plasma_frequency_eV": 5.25, "rms_fermi_velocity_1e5_m_per_s": 5.91, "resistivity_times_mean_free_path_1e-16_ohm_m2": 11.4, "lowest_plasma_frequency_eV": 5.08, "highest_plasma_frequency_eV": 5.33, "resistivity_times_mean_free_path_along_best_axis_1e-16_ohm_m2": 11.3, "resistivity_times_mean_free_path_along_worst_axis_1e-16_ohm_m2": 11.7}, "structure": {"cell": {"a": 5.558, "c": 3.92}, "sites": [["Zr", "1a", 0, 0, 0], ["Nb", "1c", 0.5, 0.5, 0], ["Ir", "2f", 0, 0.5, 0], ["Ir", "4k", 0.2552, 0.2552, 0.5]], "relaxed_in": "r²SCAN", "starting_structure": "a guess, made by putting other elements into another crystal's structure, and relaxing or resizing it with learned potentials"}, "ground_state": {"method": "r²SCAN", "program": "dft", "energy_above_hull_meV_per_atom": 0, "magnetic_order": "none"}, "notes_on_the_results": {"notes": ["The plasma frequency is 5.33 eV in the ab plane and 5.08 along c, with a root mean square of 5.25. On their own k-mesh, these sums have 0.46 states per eV and atom at the Fermi level.", "The resistivity times λ is 11.3 × 10⁻¹⁶ Ω m² in the ab plane and 11.7 along c, with a harmonic mean of 11.4."]}, "run_times": {"this_property": ["r²SCAN single point with band energies, 2 runs (8 atoms, 350 k-points): 14 s (bands at 70 k-points) and 19 s (bands at 180 k-points) on 4 vCPUs (AMD EPYC).", "r²SCAN single point with band energies, 5 runs (8 atoms, 350 k-points): from 11 s (bands at 420 k-points) to 19 s (bands at 1,080 k-points) on 16 vCPUs (AMD EPYC), summing to 68 s.", "BoltzTraP2, band interpolation and Boltzmann transport, 4 runs (8 atoms, 8 bands): from 6 s (70 irreducible k-points) to 14 s (1,080 irreducible k-points) on 4 vCPUs (AMD EPYC), summing to 37 s.", "Together these used 23 vCPU-minutes."]}}